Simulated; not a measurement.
{"formula": "Ca2TiO4", "space_group": "Pnma", "property": "infrared spectrum", "method": {"name": "r²SCAN, from the harmonic vibrations at Γ and the Born charges", "program": "dft", "known_error": "In our tests of r²SCAN on 200 measured infrared and Raman lines of 41 crystals, half of the frequencies were within 1.6% and nine in ten within 7%, soft ones worst, but no intensity was compared with a measurement."}, "notes": ["By symmetry, the optical modes are 11Ag + 7B1g + 11B2g + 7B3g, seen in Raman spectra alone; 13B1u + 9B2u + 13B3u, seen in infrared spectra alone; and 10Au, seen in neither.", "The lines are at their harmonic, transverse frequencies. Stability away from Γ wasn't calculated. Only some are described one by one, mostly the strongest. Intensities are areas, averaged over directions and for a mole of the formula as it's written. A relative one has the largest as 100, and is null where symmetry forbids the line. Brackets give the direction of the field that is absorbed. Only the main shares of the kinetic energy are given. A line with no motion named may still stretch bonds.", "The remaining notes are on the crystal's structure and ground state.", "In a wide-gap oxide of Ti, V, Nb, Ta, Mo or W, the gap in r²SCAN is typically 0 to 15% below the measured edge of absorption, by our tests."], "caution": "Some of these results are doubtful; see the notes after them.", "values": {"infrared_active_lines": 35, "strongest_line_cm-1": 681, "its_intensity_km_per_mol": 1094, "total_intensity_km_per_mol": 4952, "highest_polar_longitudinal_frequency_cm-1": 824, "lines": [{"frequency_cm-1": 69, "symmetry": "Au", "relative_intensity": null, "raman_active": false, "kinetic_energy": "Ca 63%, O 24%"}, {"frequency_cm-1": 268, "symmetry": "B3u (∥ a)", "relative_intensity": 18, "raman_active": false, "kinetic_energy": "Ca 69%, O 29%"}, {"frequency_cm-1": 288, "symmetry": "B1u (∥ c)", "relative_intensity": 37, "raman_active": false, "kinetic_energy": "Ca 55%, O 36%"}, {"frequency_cm-1": 335, "symmetry": "B1u (∥ c)", "relative_intensity": 20, "raman_active": false, "kinetic_energy": "O 61%, Ca 33%"}, {"frequency_cm-1": 346, "symmetry": "B2u (∥ b)", "relative_intensity": 21, "raman_active": false, "kinetic_energy": "O 78%", "motion": "bends TiO₄ groups"}, {"frequency_cm-1": 670, "symmetry": "B2u (∥ b)", "relative_intensity": 88, "raman_active": false, "kinetic_energy": "O 67%, Ti 33%", "motion": "stretches Ti–O antisymmetrically"}, {"frequency_cm-1": 678, "symmetry": "B3u (∥ a)", "relative_intensity": 44, "raman_active": false, "kinetic_energy": "O 66%, Ti 32%", "motion": "stretches Ti–O antisymmetrically"}, {"frequency_cm-1": 681, "symmetry": "B1u (∥ c)", "relative_intensity": 100, "raman_active": false, "kinetic_energy": "O 63%, Ti 36%", "motion": "stretches Ti–O antisymmetrically"}, {"frequency_cm-1": 693, "symmetry": "B3u (∥ a)", "relative_intensity": 22, "raman_active": false, "kinetic_energy": "O 69%, Ti 30%", "motion": "stretches Ti–O antisymmetrically"}, {"frequency_cm-1": 772, "symmetry": "B1u (∥ c)", "relative_intensity": 0, "raman_active": false, "kinetic_energy": "O 71%, Ti 27%", "motion": "stretches Ti–O antisymmetrically"}], "all_absorbing_lines_cm-1": [105, 125, 143, 188, 192, 194, 204, 205, 205, 230, 238, 268, 288, 289, 294, 301, 306, 319, 335, 338, 346, 348, 362, 367, 381, 407, 432, 448, 670, 678, 681, 693, 748, 759, 772], "their_relative_intensities": [0, 0, 0, 0, 1, 2, 0, 6, 9, 2, 4, 18, 37, 7, 11, 0, 15, 9, 20, 13, 21, 0, 0, 1, 4, 3, 7, 2, 88, 44, 100, 22, 6, 0, 0]}, "structure": {"cell": {"a": 11.358, "b": 6.754, "c": 5.39}, "sites": [["Ca", "4a", 0, 0, 0], ["Ca", "4c", 0.2224, 0.25, 0.493], ["Ti", "4c", 0.4038, 0.25, 0.9352], ["O", "4c", 0.0478, 0.25, 0.7152], ["O", "4c", 0.4071, 0.25, 0.2756], ["O", "8d", 0.1633, 0.5397, 0.2803]], "relaxed_in": "r²SCAN", "starting_structure": "a guess, made by putting other elements into another crystal's structure, and relaxing or resizing it with learned potentials"}, "ground_state": {"method": "r²SCAN", "program": "dft", "energy_above_hull_meV_per_atom": 0, "magnetic_order": "none"}, "notes_on_the_results": {"notes": ["The second strongest line, at 670 cm⁻¹, is 88% as strong as the strongest, so a small error could make them change places.", "The Born charges, as means over directions and each element's atoms, are 2.41 for Ca, 3.32 for Ti and −2.03 for O."]}, "run_times": {"this_property": ["r²SCAN DFPT Γ-point phonons, permittivity and Born charges with their ground state (28 atoms, 24 k-points): 12 min on 16 vCPUs (AMD EPYC)."]}}